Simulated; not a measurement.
{"title": "Ordered monolayers of R–COOH (R = phenyl) on bare tetragonal SrTiO₃(001), SrO-ended", "method": "Plane-wave PAW DFT in VASP 6.6.1, at 0 K with no vibrations. rev-vdW-DF2 relaxed the structures, and r²SCAN+rVV10, optB88-vdW and BEEF-vdW are single points on those. The three vdW-DFs use VASP's recommended PAW datasets at 500 eV, and r²SCAN+rVV10 harder ones at 600 eV. The single points have real-space projectors, a dipole correction and on a metal a finer mesh of k-points than the relaxations. Smearing is Gaussian, of 0.15 eV on a metal and otherwise 0.03, and energies are extrapolated to none. At each density, rigid molecules with extended chains were packed from random starts, the learned potential PET-MAD-S with D3 relaxed and varied the best of those, and DFT relaxed the lowest few. The free molecule is the lowest of up to four conformers, with its chain extended. A second search on the potential began from the lowest arrangements of the heads and their protons that it had found with ethyl tails.", "known_errors": "This kind of calculation missed our marks against measured monolayers, each of which was compared at its measured density, or else at the one with the lowest energy per molecule. For 33 layers the change of work function was off by 0.5 to 0.6 eV (69 to 87%, by the functional), mostly too negative, which is about as poor as guessing one value. Only 8 of those were measured from a clean face, and there rev-vdW-DF2 was off by 0.4 eV (56%). The tilts of 22 were off by 23° (109%), mostly too large. The thicknesses of 13 were off by 18%, and the densities of 18 by 19%, both mostly too small. The energies are unchecked. A second, harder search of 55 random layers found a packing over 0.1 eV lower for 3 of them, by up to 0.3 eV (16%). It moved their changes of work function, which depend strongly on the packing, by about 0.14 eV (12%) on average, and by up to 1.6 eV. Finer k-points moved 16 layers' energies by at most 0.02 eV (0.3% on average). The layer is a perfect crystal with at most three molecules in its cell, on a flat face. So small a cell can space the heads unevenly, which overstates a layer's crowding. A real layer has disordered chains, domains and pinholes, and may rebuild the face, as thiolates do on Cu, Ag and Au by binding adatoms. The search started from the stated form of the head, with acidic protons free to move, so another form may be lower. No barrier to forming the layer, or to its falling apart, was calculated. The energies leave out the entropy that a gas loses on binding, and any solvent, so they don't by themselves say which density forms. ", "face": {"name": "bare tetragonal SrTiO₃(001), SrO-ended", "made": "The slab was cut from the bulk crystal, with 5 planes, of which the lowest 2 are held. Its back is bare and relaxed. It keeps the lattice constants of r²SCAN+rVV10, and was relaxed again in each layer's own cell.", "caveat": "This slab is the plain cut of the crystal's low-temperature form, and leaves out any reconstruction of the real face.", "known_error": "This slab is thin: with four more planes, one layer's change of work function grew by 0.29 eV (12%), and the energy moved by at most 0.05 eV (4%). "}, "molecule": {"formula": "C₇H₆O₂", "smiles": "OC(=O)c1ccccc1", "R": "phenyl"}, "equation": "R–COOH → RCOO* + H*", "notation": "* marks what is on the face, and a negative energy is downhill from the clean face and the gas. The H* is on one of the face's anions. A tilt is from the face's normal, and the thickness runs from the clean face's highest atom to each molecule's highest, both other than H, and is averaged over the cell's molecules. The change of work function is that of the vacuum level over the face, against that under the slab. It leaves out band bending.", "layers": [{"molecules_per_nm²": 4.95, "area_per_molecule_Å²": 20.2, "molecules_in_the_cell": 3, "k_points": "3×2", "energy_of_the_equation_per_molecule_eV": {"rev-vdW-DF2": -2.24, "r²SCAN+rVV10": -2.47, "optB88-vdW": -2.53, "BEEF-vdW": -1.94}, "energy_per_area_in_rev-vdW-DF2_eV_per_nm²": -11.1, "change_of_work_function_eV": {"rev-vdW-DF2": 1.62, "r²SCAN+rVV10": 1.8, "optB88-vdW": 1.65, "BEEF-vdW": 1.77}, "tilt_of_each_tail_degrees": [11, 19, 15], "thickness_Å": 6.8, "each_molecule's_bonds_to_the_face_Å": ["O–Sr 2.50, O–Sr 2.52", "O–Sr 2.49, O–Sr 2.68, O–Sr 2.68, O–Sr 2.80", "O–Sr 2.57, O–Sr 2.68, O–Sr 2.89, O–Sr 3.17"], "packings_relaxed_with_the_potential": 467, "DFT's_other_packings_above_it_eV_per_molecule": [0.0, 0.0, 0.01, 0.02]}, {"molecules_per_nm²": 3.3, "area_per_molecule_Å²": 30.3, "molecules_in_the_cell": 1, "k_points": "3×3", "energy_of_the_equation_per_molecule_eV": {"rev-vdW-DF2": -2.47, "r²SCAN+rVV10": -2.73, "optB88-vdW": -2.76, "BEEF-vdW": -2.24}, "energy_per_area_in_rev-vdW-DF2_eV_per_nm²": -8.1, "change_of_work_function_eV": {"rev-vdW-DF2": 1.32, "r²SCAN+rVV10": 1.47, "optB88-vdW": 1.34, "BEEF-vdW": 1.41}, "tilt_of_each_tail_degrees": [48], "thickness_Å": 5.1, "each_molecule's_bonds_to_the_face_Å": ["O–Sr 2.59, O–Sr 2.70, O–Sr 2.72, O–Sr 2.73"], "packings_relaxed_with_the_potential": 163, "DFT's_other_packings_above_it_eV_per_molecule": [0.04, 0.18]}, {"molecules_per_nm²": 2.2, "area_per_molecule_Å²": 45.4, "molecules_in_the_cell": 2, "k_points": "2×2", "energy_of_the_equation_per_molecule_eV": {"rev-vdW-DF2": -2.67, "r²SCAN+rVV10": -2.89, "optB88-vdW": -2.92, "BEEF-vdW": -2.52}, "energy_per_area_in_rev-vdW-DF2_eV_per_nm²": -5.9, "change_of_work_function_eV": {"rev-vdW-DF2": 1.7, "r²SCAN+rVV10": 1.84, "optB88-vdW": 1.72, "BEEF-vdW": 1.77}, "tilt_of_each_tail_degrees": [46, 81], "thickness_Å": 4.4, "each_molecule's_bonds_to_the_face_Å": ["O–Sr 2.48, O–Sr 2.50", "O–Sr 2.49, O–Sr 2.52, C–Sr 3.24"], "packings_relaxed_with_the_potential": 370, "DFT's_other_packings_above_it_eV_per_molecule": [0.0, 0.03]}], "between_the_densities": {"molecules_per_nm²_with_the_lowest_energy_per_molecule": {"rev-vdW-DF2": 2.2, "r²SCAN+rVV10": 2.2, "optB88-vdW": 2.2, "BEEF-vdW": 2.2}, "one_density_is_within_0.05_eV_of_the_lowest_in_every_method": true, "energy_of_each_added_molecule_eV": {"from 2.20 to 3.30 per nm²": {"rev-vdW-DF2": -2.1, "r²SCAN+rVV10": -2.4, "optB88-vdW": -2.4, "BEEF-vdW": -1.7}, "from 3.30 to 4.95 per nm²": {"rev-vdW-DF2": -1.8, "r²SCAN+rVV10": -1.9, "optB88-vdW": -2.1, "BEEF-vdW": -1.3}}, "note": "An added molecule's energy is a small difference between two layers, which magnifies their errors several times."}, "structure_of_one_layer": {"molecules_per_nm²": 4.95, "cell_Å": [[5.502, 0.0, 0.0], [0.0, 11.005, 0.0], [0.0, 0.0, 36.0]], "atoms_Å": ["Sr 2.75 0.00 1.19 held", "Sr 5.50 2.75 1.19 held", "O 5.50 0.00 1.00 held", "O 2.75 2.75 1.00 held", "Ti 2.75 2.75 2.92 held", "Ti 5.50 0.00 2.92 held", "O 1.31 1.44 2.95 held", "O 4.19 4.06 2.96 held", "O 4.06 1.31 2.96 held", "O 1.44 4.19 2.95 held", "Sr 5.48 2.75 4.97", "Sr 2.77 0.03 5.00", "O 2.77 2.69 4.89", "O -0.04 -0.04 5.00", "Ti 5.52 0.04 6.90", "Ti 2.76 2.80 6.96", "O 3.99 4.29 6.77", "O 1.53 1.20 6.90", "O 1.22 4.00 6.77", "O 4.30 1.51 7.02", "Sr 2.80 0.27 9.03", "Sr 5.64 2.68 9.11", "O 5.76 0.08 9.02", "O 2.66 2.94 8.75", "Sr 2.75 5.50 1.19 held", "Sr 5.50 8.26 1.19 held", "O 5.50 5.50 1.00 held", "O 2.75 8.25 1.00 held", "Ti 2.75 8.26 2.92 held", "Ti 5.50 5.50 2.92 held", "O 1.31 6.94 2.95 held", "O 4.19 9.57 2.96 held", "O 4.06 6.82 2.96 held", "O 1.44 9.69 2.95 held", "Sr 5.50 8.24 5.01", "Sr 2.73 5.48 4.95", "O 2.78 8.28 5.00", "O -0.01 5.59 4.92", "Ti 5.51 5.49 6.85", "Ti 2.74 8.27 6.93", "O 3.98 9.79 7.12", "O 1.52 6.71 6.94", "O 1.22 9.45 6.98", "O 4.30 7.03 7.00", "Sr 2.79 5.46 8.86", "Sr 5.42 8.42 8.99", "O 5.43 5.18 8.90", "O 2.74 7.99 8.97", "O 0.17 6.81 10.89", "C 1.07 6.29 11.68", "O 2.04 5.61 11.26", "C 0.89 6.52 13.14", "C 1.88 6.10 14.04", "C 1.71 6.33 15.41", "C 0.56 6.97 15.88", "C -0.43 7.37 14.99", "C -0.27 7.14 13.62", "H 2.77 5.60 13.66", "H 2.49 6.01 16.10", "H 0.44 7.16 16.95", "H -1.34 7.87 15.35", "H -1.04 7.44 12.91", "O 1.83 1.67 11.10", "C 2.99 2.02 11.51", "O 4.05 1.82 10.82", "C 3.15 2.60 12.88", "C 2.16 2.37 13.84", "C 2.36 2.77 15.16", "C 3.54 3.44 15.52", "C 4.50 3.71 14.55", "C 4.32 3.28 13.24", "H 1.25 1.85 13.54", "H 1.59 2.57 15.91", "H 3.70 3.75 16.55", "H 5.41 4.26 14.82", "H 5.10 3.45 12.49", "O 2.04 9.42 11.12", "C 3.20 9.72 11.56", "O 4.21 9.81 10.77", "C 3.38 10.04 13.01", "C 4.55 10.68 13.44", "C 4.69 11.02 14.79", "C 3.69 10.69 15.70", "C 2.53 10.03 15.27", "C 2.37 9.71 13.93", "H 5.32 10.93 12.71", "H 5.59 11.54 15.13", "H 3.80 10.96 16.76", "H 1.75 9.76 15.99", "H 1.47 9.21 13.57", "H 5.56 5.79 9.70", "H 2.53 8.51 9.80", "H 5.41 -0.07 9.92"]}, "run_times": ["rev-vdW-DF2 relaxation of a molecule in VASP, with the learned potential PET-MAD-S choosing the steps (15 atoms): 346 s on 32 vCPUs (AMD EPYC).", "single points of a molecule in VASP, in rev-vdW-DF2, optB88-vdW, BEEF-vdW (15 atoms): 244 s on 32 vCPUs (AMD EPYC).", "single points of a molecule in VASP, in r²SCAN+rVV10 (15 atoms): 182 s on 32 vCPUs (AMD EPYC).", "search over packings with the learned potential PET-MAD-S and D3, 12 runs (81 to 102 atoms): 655 to 1,699 s each on 32 vCPUs (AMD EPYC, Intel Xeon).", "rev-vdW-DF2 relaxation in VASP, with the learned potential PET-MAD-S choosing the steps, 10 runs (72 to 102 atoms): 565 to 2,750 s each on 32 vCPUs (AMD EPYC, Intel Xeon).", "rev-vdW-DF2 relaxation in VASP, with the learned potential PET-MAD-S choosing the steps, 7 runs (24 to 48 atoms): 311 to 1,649 s each on 16 vCPUs (AMD EPYC).", "single points in VASP, in rev-vdW-DF2, optB88-vdW, BEEF-vdW, 3 runs (72 to 102 atoms): 766 to 2,697 s each on 32 vCPUs (AMD EPYC).", "single points in VASP, in r²SCAN+rVV10, 6 runs (24 to 102 atoms): 366 to 3,402 s each on 32 vCPUs (AMD EPYC, Intel Xeon).", "single points in VASP, in rev-vdW-DF2, with spin, 2 runs (93 to 102 atoms): 783 to 1,190 s each on 32 vCPUs (AMD EPYC, Intel Xeon).", "single points in VASP, in rev-vdW-DF2, optB88-vdW, BEEF-vdW, 3 runs (24 to 48 atoms): 589 to 1,361 s each on 16 vCPUs (AMD EPYC).", "search over packings with the learned potential PET-MAD-S and D3, 6 runs (35 to 39 atoms): 243 to 286 s each on 16 vCPUs (AMD EPYC, Intel Xeon).", "single points in VASP, in rev-vdW-DF2, with spin (39 atoms): 310 s on 16 vCPUs (AMD EPYC)."]}